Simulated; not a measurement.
{"property": "segregation of a dopant, solute or vacancy to a planar fault", "host": "InAs", "host_structure": "zinc-blende", "fault": "coherent twin boundary on (1 1 1)", "guest": "C on a site of As, at a charge of −1", "series": ["Guests on sites of As at the coherent twin boundary on (1 1 1) in zinc-blende InAs"], "definition": "A segregation energy is that of the cell with the guest at a site, less that with it at the reference, 8.4 Å from the fault's middle. A negative one means that the fault binds the guest. The twin is a rotated one, which keeps the crystal's polarity. The cell has a uniform background of opposite charge, and no free carriers. The record is for this charge alone, which needn't be the stable one. The fault is polar: in r²SCAN an electron's potential energy steps by +0.012 eV across it, as the height rises towards the cation face. So a negative guest lies 0.012 eV higher anywhere above the fault, until free carriers screen the step. Its energies are shifted to count from the crystal on the other side, with the repeated cell's own field taken out. Every method takes r²SCAN's step, so they agree more than they otherwise would.", "method": "r²SCAN, with plane waves and PAW, in a fixed periodic cell of 240 sites, in which the faults lie 18 Å apart and the guest 15.0 Å from its images. The learned potential PET-MAD, which knows no charge, relaxed 20 starts, with the guest or its neighbours pushed off each site. r²SCAN relaxed every atom, from each ideal site, shaken and without symmetry. The plane waves faded out smoothly about a cutoff of 390 eV, with Gaussian smearing of 0.01 eV, and energies are taken to zero width. The k-mesh was 2×2×1, shifted off Γ. The DFT code's search for lower electronic states ran on each final structure, and included magnetic ones. HSE06 and PBEsol repeated the main sites as single points on r²SCAN's structures, at 390 and 390 eV. The structures were scaled by 0.996 for PBEsol, which brings the pure host to that functional's own volume. There is no spin–orbit coupling, and no vibration or temperature. Neighbours are listed out to 3.23 Å, or to 1.22 times the nearest one's distance if that is more.", "known_errors": "No segregation energy has been checked against a measurement. Wider or longer cells moved ten guests' energies by 0.003 eV (3%) on average, and at most by 0.019. A search with about three times the starts, and harder shakes, changed one of 32 cases drawn at random by over 0.01 eV: an interstitial H, by 0.08. None of those guests had a lone pair.", "segregation_energy_on_the_site_nearest_the_fault's_middle_eV": {"r2SCAN": 0.031, "HSE06": 0.024, "PBEsol": 0.027}, "agreement": "The methods agree on the sign. They span 0.007, or 26% of their mean size.", "lowest_site_near_the_fault": {"height_ang": -2.21, "segregation_energy_eV": {"r2SCAN": 0.011, "HSE06": 0.009, "PBEsol": 0.011}}, "sites": [{"height_ang": 1.33, "segregation_energy_eV": {"r2SCAN": 0.031, "HSE06": 0.024, "PBEsol": 0.027}, "r2SCAN": {"without_the_guest": {"stacking": "hexagonal", "neighbours_ang": "3 In at 2.645, 1 In at 2.654", "bader_charge_e": -0.85}, "neighbours_ang": "3 In at 2.235, 1 In at 2.240", "move_off_the_site_ang": 0.0, "bader_charge_e": -1.36, "gap_on_a_mesh_that_misses_the_band_edges_eV": 1.1}}, {"height_ang": -2.21, "segregation_energy_eV": {"r2SCAN": 0.011, "HSE06": 0.009, "PBEsol": 0.011}, "r2SCAN": {"without_the_guest": {"stacking": "cubic", "neighbours_ang": "4 In at 2.647", "bader_charge_e": -0.85}, "neighbours_ang": "1 In at 2.232, 3 In at 2.237", "move_off_the_site_ang": 0.01, "bader_charge_e": -1.36, "gap_on_a_mesh_that_misses_the_band_edges_eV": 1.11}}, {"height_ang": 4.85, "segregation_energy_eV": {"r2SCAN": 0.013}, "r2SCAN": {"without_the_guest": {"stacking": "cubic", "neighbours_ang": "4 In at 2.645", "bader_charge_e": -0.84}, "neighbours_ang": "4 In at 2.235", "move_off_the_site_ang": 0.0, "bader_charge_e": -1.35, "gap_on_a_mesh_that_misses_the_band_edges_eV": 1.11}}, {"height_ang": -5.74, "segregation_energy_eV": {"r2SCAN": -0.002}, "r2SCAN": {"without_the_guest": {"stacking": "cubic", "neighbours_ang": "4 In at 2.645", "bader_charge_e": -0.84}, "neighbours_ang": "4 In at 2.235", "move_off_the_site_ang": 0.0, "bader_charge_e": -1.35, "gap_on_a_mesh_that_misses_the_band_edges_eV": 1.11}}, {"height_ang": 8.38, "role": "the reference", "stands_at_eV": 0.012, "r2SCAN": {"without_the_guest": {"stacking": "cubic", "neighbours_ang": "4 In at 2.645", "bader_charge_e": -0.84}, "neighbours_ang": "4 In at 2.236", "move_off_the_site_ang": 0.0, "bader_charge_e": -1.35, "gap_on_a_mesh_that_misses_the_band_edges_eV": 1.12}}], "clean_fault_r2SCAN": {"energy_mJ_per_m2": 13.7, "expansion_along_the_normal_ang": 0.008, "volume_for_each_site_ang3": 28.51}, "perfect_crystal_r2SCAN": {"space_group": "F-43m (216)", "unstrained_cell_to_which_the_indices_refer": {"a_ang": 6.109, "b_ang": 6.109, "c_ang": 6.109, "alpha": 90.0, "beta": 90.0, "gamma": 90.0}, "bulk_modulus_at_fixed_shape_and_sites_GPa": 57, "unstrained_gap_eV": 0.09}, "structures_r2SCAN": {"about": "The atoms are those nearest the guest, in Å from it, with z along the fault's normal.", "cell_ang": [[12.959, -7.482, 0.0], [0.0, 14.964, 0.0], [0.0, 0.0, 35.287]], "at_a_height_of_1.33_ang": ["C 0.000 0.000 0.000", "In 1.826 1.054 0.739", "In -1.827 1.054 0.739", "In -0.001 -2.110 0.739", "In 0.000 0.001 -2.240", "As 2.122 1.226 3.420", "As 0.000 -2.450 3.420", "As -2.123 1.226 3.420", "As 0.000 -2.420 -3.450", "As 2.096 1.211 -3.451", "As -2.096 1.210 -3.450", "As 2.120 3.648 0.020", "As 4.220 0.013 0.020", "As -2.100 -3.661 0.020", "As 2.098 -3.661 0.020", "As -4.220 0.013 0.020", "As -2.122 3.648 0.020"], "at_the_reference": ["C 0.000 0.000 0.000", "In 0.000 -0.002 -2.234", "In 1.828 1.054 0.737", "In -1.828 1.055 0.740", "In -0.001 -2.111 0.739", "As -2.093 -1.209 -3.443", "As 0.001 2.415 -3.443", "As 2.122 1.226 3.420", "As 2.093 -1.209 -3.443", "As 0.000 -2.451 3.421", "As -2.124 1.225 3.421", "As -2.126 3.646 0.017", "As 2.125 3.646 0.017", "As -2.096 -3.664 0.018", "As 2.096 -3.664 0.017", "As -4.220 0.016 0.018", "As 4.221 0.016 0.017"]}, "run_times": ["r²SCAN relaxation of the perfect crystal, in the DFT code (2 atoms): 10 s on 8 vCPUs (AMD EPYC).", "r²SCAN relaxation of a fault, with single points of it and of the perfect crystal, in the DFT code, 2 runs (20 to 40 atoms): 141 to 866 s each on 16 vCPUs (AMD EPYC, Intel Xeon).", "a search of a guest's sites and forms on the learned potential PET-MAD (240 atoms): 170 s on 16 vCPUs (AMD EPYC).", "r²SCAN runs of the wide cell without a guest, in the DFT code, 2 runs (240 atoms): 133 to 528 s each on 16 vCPUs (AMD EPYC, AMD EPYC 9755).", "r²SCAN relaxation and single point of a guest at one site, in the DFT code, 5 runs (240 atoms): 1,320 to 2,333 s each on 16 vCPUs (AMD EPYC, Intel Xeon).", "HSE06 single points on r²SCAN's structures, in the DFT code (240 atoms): 157 s on one H100.", "PBEsol search for the perfect crystal's volume, in the DFT code (2 atoms): 4 s on 8 vCPUs (AMD EPYC).", "PBEsol single points on r²SCAN's structures, in the DFT code, 3 runs (240 atoms): 21 to 22 s each on one H100."]}